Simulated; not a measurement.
{"formula": "K2LiAsO4", "space_group": "C2/m", "property": "orbital make-up of the electronic states", "method": {"name": "r²SCAN, with Löwdin's projections of the states", "program": "our DFT code", "known_error": "In our tests on 61 crystals, our DFT code and VASP agreed within 0.05 eV on a centre and 1 point on a share nine times in ten, but another choice of orbitals often changes a share by 10 to 60% of itself, and typically moves a centre by 0.1 eV, or by 0.3 for an early metal's d and 0.7 for a metal's p."}, "notes": ["Our DFT code projects the states on free atoms' orbitals, made orthogonal by Löwdin's method, and our own script averages over energy, so counts and shares are approximate.", "A shell's centre is the mean energy of the middle 80% of its filled states, over all its element's atoms, and its marks are the means around their 10% and 90% points. Its count includes its share of the bonds, so a formally empty shell has one too.", "What a shell has below the lowest energy that is counted, as in the 2s bands of N, O and F, is left out, so its count can be short.", "Energies are from the valence-band top, and states are counted down to −12 eV, or −17 for K 3p and As 4s. A shell may have gaps between its marks, so its centre is a mean and needn't be a level. Weight in a distant band can pull a mark far out, and the centre too.", "The shares of the highest filled and the lowest empty state are means over any states that are degenerate with them. Those within 0.3 eV can differ, since a flatter band nearby can outweigh that state.", "The remaining notes are on the crystal's structure and ground state.", "The gap in r²SCAN is typically 20 to 30% too narrow, by our tests."], "caution": "Some of these results are doubtful; see the notes after them.", "structure": {"cell": {"a": 8.319, "b": 7.664, "c": 7.507, "beta": 90.37}, "sites": [["K", "4g", 0, 0.2174, 0], ["K", "4i", 0.2934, 0, 0.3182], ["Li", "4h", 0, 0.1826, 0.5], ["As", "4i", 0.2883, 0, 0.7417], ["O", "4i", 0.103, 0, 0.6466], ["O", "4i", 0.2719, 0, 0.9666], ["O", "8j", 0.1104, 0.3199, 0.3245]], "relaxed_in": "r²SCAN", "starting_structure": "a guess, made by putting other elements into another crystal's structure, and relaxing or resizing it with learned potentials"}, "values": {"filled_shells": {"K 3p": {"electrons_per_atom": 6.0, "centre_eV": -11.5, "lower_mark_eV": -11.7, "upper_mark_eV": -11.3}, "As 4s": {"electrons_per_atom": 0.5, "centre_eV": -7.36, "lower_mark_eV": -7.5, "upper_mark_eV": -7.2}, "As 4p": {"electrons_per_atom": 1.2, "centre_eV": -3.84, "lower_mark_eV": -4.2, "upper_mark_eV": -3.0}, "O 2p": {"electrons_per_atom": 5.1, "centre_eV": -1.53, "lower_mark_eV": -4.6, "upper_mark_eV": -0.2}}, "shares_within_0.3_eV_of_the_valence_band_top_percent": {"O 2p": 98, "the rest": 2}, "shares_within_0.3_eV_of_the_conduction_band_bottom_percent": {"O 2p": 12, "As 4s": 7, "the rest": 81}, "shares_of_the_highest_filled_state_percent": {"O 2p": 99, "the rest": 1}, "shares_of_the_lowest_empty_state_percent": {"O 2p": 10, "As 4s": 6, "the rest": 84}}, "ground_state": {"method": "r²SCAN", "program": "our DFT code", "energy_above_hull_meV_per_atom": 0, "magnetic_order": "none"}, "notes_on_the_results": {"notes": ["The highest energy at which K 3p holds most of the states is −11.22 eV, and the next band begins 3.65 eV above that.", "The rest of the states lies in shells that aren't named, such as most elements' outer s, or in no orbital, as between the atoms. At the conduction-band bottom it is so large that the named shells are a poor description. Most metals' empty p shells aren't projected on, so their neighbours' counts and shares take in part of that weight."]}, "run_times": {"this_property": ["Our DFT code, r²SCAN single point with density of states (16 atoms, 100 k-points, 800-point k-mesh for the density of states): 44 s on 16 vCPUs (Intel Xeon)."]}}